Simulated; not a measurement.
{"formula": "Nb4MoMn", "space_group": "P4/mmm", "property": "plasma frequency and Fermi velocity", "method": {"name": "r²SCAN", "program": "The DFT code and BoltzTraP2 26.3.1", "known_error": "In our tests on 28 metals, its plasma frequencies missed the measured ones by 13% in the median and were mostly too high, most of all in the magnets Fe and FeSn, at 1.7 and 2.6 times the measured."}, "notes": ["BoltzTraP2 interpolated the bands from 207 irreducible k-points. The sums over the Fermi surface are at 300 K, without spin–orbit coupling. The plasma frequency is Drude's, unscreened. All electrons are taken to have one mean free path λ, which isn't calculated. Correlations that make electrons heavier are left out."], "values": {"plasma_frequency_eV": 6.25, "rms_fermi_velocity_1e5_m_per_s": 6.47, "resistivity_times_mean_free_path_1e-16_ohm_m2": 8.61, "lowest_plasma_frequency_eV": 4.6, "highest_plasma_frequency_eV": 6.93, "resistivity_times_mean_free_path_along_best_axis_1e-16_ohm_m2": 6.99, "resistivity_times_mean_free_path_along_worst_axis_1e-16_ohm_m2": 16.1}, "structure": {"cell": {"a": 3.175, "c": 9.739}, "sites": [["Nb", "2g", 0, 0, 0.3472], ["Nb", "2h", 0.5, 0.5, 0.164], ["Mo", "1a", 0, 0, 0], ["Mn", "1d", 0.5, 0.5, 0.5]], "relaxed_in": "r²SCAN", "starting_structure": "a guess, made by putting other elements into a known structure and scaling its cell"}, "ground_state": {"method": "r²SCAN", "program": "dft", "energy_above_hull_meV_per_atom": 47, "magnetic_order": "none"}, "notes_on_the_results": {"notes": ["The plasma frequency is 6.93 eV in the ab plane and 4.60 along c, with a root mean square of 6.25. On their own k-mesh, these sums have 0.58 states per eV and atom at the Fermi level.", "The resistivity times λ is 6.99 × 10⁻¹⁶ Ω m² in the ab plane and 16.1 along c, with a harmonic mean of 8.61."]}, "run_times": {"this_property": ["r²SCAN single point with band energies, 3 runs (6 atoms, 432 k-points): from 12 s (bands at 84 k-points) to 26 s (bands at 320 k-points) on 4 vCPUs (AMD EPYC), summing to 55 s.", "BoltzTraP2, band interpolation and Boltzmann transport, 2 runs (6 atoms, 7 bands): 7 s (84 irreducible k-points) and 7 s (207 irreducible k-points) on 4 vCPUs (AMD EPYC).", "Together these used 4.6 vCPU-minutes."]}}